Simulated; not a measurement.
{"property": "ideal shear strength", "host": "Fe", "host_structure": "bcc", "load": "shear on (1 1 0) along [0 0 1]", "series": ["Ideal strengths of bcc Fe", "The ideal strength of bcc crystals in shear on (1 1 0) along [0 0 1]"], "definition": "The crystal's (1 1 0) planes, whose normal is z, are sheared evenly towards [0 0 1], which is x, with its atoms and the other five stresses relaxed. The ideal strength is the first peak of the true stress against the engineering strain, along a path that keeps the cell's periodicity and the symmetry that the load leaves. It is an upper bound for a crystal with no defects, and real ones usually fail far below it.", "method": "PBEsol, r²SCAN and RPBE each relaxed the crystal and followed its own path, in VASP 6.6.1 (a patched build), in a cell of 1 atom with 23,328 k-points and Methfessel–Paxton smearing of 0.16 eV. All values are from plane waves to 600 eV and the PAW dataset Fe_sv_GW. Stresses were corrected for the basis's Pulay stress. An optimiser of ours relaxed whatever the load's symmetry leaves free, until what was left should change the stress by about 1% or 0.02 GPa, though a point, even the peak, can be some 6% high where the crystal is about to give way. The highest point was then nudged, within that symmetry, and relaxed again more tightly. A fall of under 2% or 0.12 GPa isn't counted as a peak. The peak is the highest calculated point, so its strain can be off by half a step, and its stress can be about 2% low. The runs had collinear spin, from a ferromagnetic start. PBEsol's path was tested near its highest stress, and further back if it was unstable there. The test took the phonons by finite displacements (Phonopy), at the 32 wavevectors of a supercell of 32 atoms with 264 k-points, and long waves in every direction from the elastic constants under that stress. It misses instabilities at other wavevectors, and any that has healed by that strain. Wavevectors are in the conventional cell's reciprocal vectors. There is no spin–orbit coupling, zero-point motion or temperature.", "known_errors": "On the cases calculated so far, the main method missed its check against published measurements, most of them taken from abstracts or at second hand: a crystal's lowest limit in shear differed from the stress at an indenter's first pop-in by 38% (1.9 GPa) at the median of 22 crystals, and was the higher in 12, and the order was right in 83% of the pairs whose measurements differ by over 30%. In a sample of cases, a finer k-mesh with less smearing moved most peaks by under 1%, but several metals' by up to 7%. Where a curve pauses, the mesh can also decide whether that pause counts as the first peak, and so change the value severalfold. Single points in a second code, our DFT code, on the same structures gave most peak stresses within 2%, and all over 1 GPa within 6%. A metal's first slope is less certain than its peak. r²SCAN overstates ferromagnetic metals' moments, so PBEsol is the main method here.", "doubts": ["Some of these results are doubtful; see the notes after them."], "peak_stress_GPa": {"PBEsol": 20.0, "r2SCAN": 15.0, "RPBE": 15.6}, "agreement": "The methods span 5 GPa, or 30% of their mean size.", "strain_at_the_peak_percent": {"PBEsol": 28.0, "r2SCAN": 22.7, "RPBE": 28.0}, "how_the_path_ends": {"PBEsol, r2SCAN and RPBE": "The stress passes through a smooth peak."}, "earlier_instability": "In PBEsol the path becomes unstable at about 22.6% strain and 19.0 GPa, which is 95% of its highest stress, by a long elastic wave that runs along about (-0.2, 0, 1) in x, y and z and moves the atoms along (0, 1, 0). Beyond that the crystal would leave this path. It may fail there, or turn into a less symmetric form that carries more, which wasn't followed.", "peak_stress_over_modulus_under_this_load_PBEsol": 0.149, "unstrained_crystal": {"space_group": "Im-3m (229)", "conventional_cell_to_which_the_indices_refer": {"PBEsol": {"a_ang": 2.788}, "r2SCAN": {"a_ang": 2.862}, "RPBE": {"a_ang": 2.861}}, "modulus_under_this_load_from_the_elastic_constants_PBEsol_GPa": 134, "the_same_from_a_parabola_through_the_path's_first_three_points_PBEsol_GPa": 135, "structure_PBEsol": {"cell_ang": [[1.394, -1.971, 0.0], [1.394, 1.971, 0.0], [-1.394, 0.0, 1.971]], "atoms_ang": ["Fe 0.000 0.000 0.000"]}}, "path_PBEsol": {"columns": ["strain_percent", "stress_GPa", "energy_meV_per_atom", "volume_change_percent", "strain_along_z_percent", "the_Fe–Fe_bond_that_stretches_most_ang", "moment_muB_per_cell"], "rows": ["0.0 | 0.0 | 0.0 | 0.0 | 0.0 | 2.415 | 2.1", "1.4 | 1.86 | 0.9 | 0.0 | 0.0 | 2.431 | 2.1", "3.5 | 4.54 | 5.4 | 0.1 | 0.3 | 2.459 | 2.11", "7.0 | 8.54 | 21.0 | 0.6 | 1.0 | 2.51 | 2.13", "10.5 | 11.3 | 44.8 | 1.3 | 2.2 | 2.569 | 2.17", "14.0 | 13.8 | 74.6 | 2.1 | 3.7 | 2.629 | 2.2", "17.5 | 16.4 | 111.0 | 2.8 | 5.1 | 2.687 | 2.22", "21.0 | 18.5 | 153.9 | 3.5 | 6.6 | 2.745 | 2.22", "24.5 | 19.6 | 201.4 | 4.3 | 8.2 | 2.802 | 2.23", "28.0 | 20.0 | 251.0 | 5.1 | 9.8 | 2.861 | 2.24", "31.5 | 19.6 | 300.3 | 6.0 | 11.4 | 2.919 | 2.25", "35.0 | 18.6 | 347.5 | 6.8 | 12.9 | 2.977 | 2.26"]}, "tests_of_stability_PBEsol": {"columns": ["strain_percent", "lowest_phonon", "stiffness_of_the_softest_long_wave_GPa"], "rows": ["14.0 | 4.45 THz at q = (0.5, 0.5, 0) | 38.8", "21.0 | 3.17 THz at q = (0.5, 0.5, 0) | 8.4", "24.5 | 2.27 THz at q = (0.5, 0.5, 0) | -9.5"]}, "path_r2SCAN_strain_percent_and_stress_GPa": "0.0 0.0; 1.4 1.49; 3.5 3.51; 7.0 6.43; 10.5 9.46; 14.0 12.0; 17.5 13.8; 21.0 14.8; 22.7 15.0; 24.5 14.8; 28.0 14.1", "path_RPBE_strain_percent_and_stress_GPa": "0.0 0.0; 1.4 1.18; 3.5 2.79; 7.0 5.24; 10.5 7.85; 14.0 10.6; 17.5 12.9; 21.0 14.6; 24.5 15.4; 28.0 15.6; 31.5 15.2", "at_the_highest_stress_PBEsol": {"space_group": "C2/m (12)", "stresses_xx_yy_zz_yz_xz_xy_GPa_tension_positive": [-0.02, -0.02, 0.01, 0.0, 20.0, 0.0], "bonds_in_the_cell_with_their_lengths_unstrained_and_here_ang": ["1 Fe–Fe: 2.41 to 2.86", "2 Fe–Fe: 2.79 to 3.00", "2 Fe–Fe: 2.41 to 2.39", "1 Fe–Fe: 2.41 to 2.30", "1 Fe–Fe: 2.79 to 2.63"], "structure": {"cell_ang": [[1.317, -1.996, 0.0], [1.317, 1.996, 0.0], [-0.765, 0.0, 2.166]], "atoms_ang": ["Fe 0.000 0.000 0.000"]}}, "notes_on_the_results": {"doubts": ["The functionals can differ widely in Fe. In tension along [1 0 0], PBEsol's peak is over 80% higher than r²SCAN's and RPBE's."]}, "run_times": ["PBEsol relaxation of the crystal, in VASP (1 atoms): 169 s on 16 vCPUs (AMD EPYC).", "PBEsol relaxations along the path, in VASP, 5 runs (1 atoms): 872 to 1,554 s each on 16 vCPUs (AMD EPYC, Intel Xeon).", "PBEsol phonons and stiffness of the unstrained crystal, in VASP (32 atoms): 4,763 s on 32 vCPUs (AMD EPYC).", "PBEsol phonons and stiffness of the strained crystal, in VASP, 3 runs (32 atoms): 13,678 to 23,869 s each on 32 vCPUs (AMD EPYC, Intel Xeon).", "r²SCAN relaxation of the crystal, in VASP (1 atoms): 167 s on 16 vCPUs (AMD EPYC).", "r²SCAN relaxations along the path, in VASP, 10 runs (1 atoms): 1,338 to 3,905 s each on 16 vCPUs (AMD EPYC, Intel Xeon).", "RPBE relaxation of the crystal, in VASP (1 atoms): 84 s on 16 vCPUs (AMD EPYC).", "RPBE relaxations along the path, in VASP, 6 runs (1 atoms): 932 to 2,441 s each on 16 vCPUs (AMD EPYC)."]}